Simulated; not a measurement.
{"material": "Pnma Sb₂S₃(100) on F-43m AlAs(110)", "family": "junctions of semiconductors and insulators", "design": {"substrate": "AlAs", "film": "Sb2S3", "fit": 1}, "method": "One abrupt interface between two stoichiometric slabs in vacuum, at 0 K, with the film strained to the substrate. Indices are on the axes of each space group's standard setting. Each crystal was relaxed beforehand in r²SCAN+rVV10 in VASP. The learned potential PET-MAD ranked its faces and endings, and with D3 chose the arrangement, and but for magnetic metals and some other magnets set the film's thinning and inner displacements and each slab's far face, which DFT holds as they are. r²SCAN+rVV10 in our DFT code (PAW, 480 eV, dipole correction) relaxed up to 6 Å on each side of the interface, and the same atoms of each slab alone, for up to three pairs of endings. The values are those of the pair with the highest work of separation less the cost of its two cuts, which is the potential's less what the bare slabs gain in DFT. Band edges are those of the unstrained bulk crystals in HSE06, plus any spin–orbit shift from r²SCAN in VASP, lined up by the atoms' potentials in each slab's middle, and followed to the interface along any field there.", "check_against_measurements": {"summary": "The valence offsets were compared with published measurements on 103 pairs, whatever face was measured, and the conduction offsets on 40, many of them derived from measured gaps. They were 0.91 and 0.93 eV off (root mean square). Half of the valence offsets were within 0.38 eV, but 19 missed by over 1 eV, and the worst by 3.9 eV. Sorted afterwards, those with a face that is said to be made neutral by a partly filled plane, or with a warning of a field, did no better than predicting no change, and those with a gap of over 6 eV were about 1.2 eV off. The work and the dipole are unchecked. About a fifth of the library was added after this comparison: most of its magnets, ordered alloys and semimetals, every crystal of over 24 atoms, and those with Pr, Nd or a noble gas.", "properties": {"valence offset": {"bar": "missed, with a mean error in a change of 0.92 eV, against a bar of 0.35 and 1.76 for predicting no change", "least_change_taken_as_resolved": "0.95 eV"}, "conduction offset": {"bar": "missed, with a mean error in a change of 0.70 eV, against a bar of 0.35 and 1.42 for predicting no change", "least_change_taken_as_resolved": "0.95 eV"}}}, "known_limit": "Our DFT code often warns that a k-mesh, which is shifted off Γ, lacks the crystal's symmetry. For 107 bulk crystals with that warning, the HSE06 gaps were within 0.1 eV of VASP's. Its effect on the slabs is untested.", "warnings": ["Nothing tests how far the two crystals would react in time, or whether this interface could be grown. Other faces, endings or oxygen contents can give very different values."], "substrate": {"formula": "AlAs", "space_group": "F-43m", "lattice_lengths_A": [5.667, 5.667, 5.667], "face": "(110)", "cells_in_the_ending": 1, "outer_planes_before_relaxing": "AlAs, AlAs at 2.0 Å", "on_the_relaxed_bare_face": "each element's outermost atom lies at a depth of 0.0 Å for As and 0.7 Å for Al", "hse06_gap_eV": 1.98, "r2scan_rvv10_gap_without_spin_orbit_coupling_eV": 1.76, "spin_orbit_coupling_included": true, "bare_ionisation_energy_eV": 5.74, "bare_electron_affinity_eV": 3.76}, "film": {"formula": "Sb2S3", "space_group": "Pnma", "lattice_lengths_A": [11.443, 3.839, 11.22], "face": "(100)", "cells_in_the_ending": 1, "outer_planes_before_relaxing": "S, SbS at 0.8 Å, SbS at 1.9 Å, SbS at 2.8 Å", "on_the_relaxed_bare_face": "each element's outermost atom lies at a depth of 0.0 Å for S and 0.6 Å for Sb", "note": "The lattice lengths are the unstrained crystal's, and the bare levels the strained film's.", "hse06_gap_eV": 1.78, "r2scan_rvv10_gap_without_spin_orbit_coupling_eV": 1.47, "spin_orbit_coupling_included": true, "bare_ionisation_energy_eV": 5.84, "bare_electron_affinity_eV": 4.06}, "fit": "1 cell of Sb₂S₃(100) on 2 of AlAs(110), with [010] along [1-10], in 45.4 Å² and 76 atoms; the film is strained by +4.4% and +1.0% in the plane and −2.1% along its normal", "values": {"valence_offset_eV": -0.96, "conduction_offset_eV": -1.16, "work_of_separation_J_per_m2": 0.4, "shortest_distance_across_A": 2.4, "interface_dipole_eV": -0.86, "alignment": "staggered (type II), with the lower conduction edge in Sb₂S₃ and the higher valence edge in AlAs"}, "standard_errors": {}, "definitions": {"valence_offset_eV": "The film's valence edge less the substrate's.", "conduction_offset_eV": "The film's conduction edge less the substrate's.", "work_of_separation_J_per_m2": "The energy to part the interface into two relaxed slabs, with the film still strained.", "shortest_distance_across_A": "The shortest distance between an atom of the substrate and one of the film.", "interface_dipole_eV": "How far joining raises the film's levels against the substrate's, from where a common vacuum level puts them."}, "search": ["the learned potential PET-MAD, with D3's dispersion, relaxed 32 placings, and has a work of separation of 0.42 J/m² for this one", "AlAs ends, before relaxing and in one cell of its face, in AlAs, AlAs at 2.0 Å", "Sb₂S₃ ends, before relaxing and in one cell of its face, in S, SbS at 0.8 Å, SbS at 1.9 Å, SbS at 2.8 Å"], "other_endings": [], "bonding": "shortest distance across 2.40 Å (S–Al, the film's atom first); contacts within 1.17 times their covalent radii and 0.7 Å of both atoms' shortest: S–Al 2.2 per nm² at 2.40 Å", "structure": {"cell_A": [[4.007, 0.0, 0.0], [0.0, 11.334, 0.0], [0.0, 0.0, 53.76]], "symbols": "Al As Al As Al As Al As Al As Al As Al As Al As Al As Al As Al As Al As Al As Al As Al As Al As Al As Al As S Sb S S Sb Sb S S Sb S S Sb S S Sb Sb S S Sb S S Sb S S Sb Sb S S Sb S S Sb S S Sb Sb S S Sb S", "substrate_atoms": 36, "positions_from_the_learned_potential_A": [[4.0, 10.91, 7.55], [2.0, 4.08, 6.87], [2.0, 2.85, 8.99], [4.01, 1.43, 9.11], [0.0, 11.32, 11.11], [2.0, 4.22, 11.07], [2.0, 2.83, 13.09], [0.0, 1.42, 13.09], [0.0, 0.0, 15.1], [2.0, 4.25, 15.1], [2.0, 2.83, 17.1], [0.0, 1.42, 17.1], [4.01, 0.03, 19.14], [2.0, 4.21, 19.13], [2.0, 2.81, 21.19], [4.01, 1.4, 21.2], [4.0, 11.05, 23.05], [2.0, 4.19, 23.27], [4.0, 5.24, 7.55], [2.0, 9.75, 6.87], [2.0, 8.52, 8.99], [4.01, 7.09, 9.11], [0.0, 5.65, 11.11], [2.0, 9.89, 11.07], [2.0, 8.5, 13.09], [0.0, 7.08, 13.09], [0.0, 5.67, 15.1], [2.0, 9.92, 15.1], [2.0, 8.5, 17.1], [0.0, 7.08, 17.1], [4.01, 5.63, 19.06], [2.0, 9.94, 19.07], [2.0, 8.56, 21.11], [4.0, 7.12, 21.0], [4.01, 5.35, 22.6], [2.0, 9.71, 23.19], [2.07, 6.23, 46.89], [0.07, 7.85, 46.26], [0.07, 3.4, 46.13], [2.07, 9.74, 45.21], [2.07, 4.47, 44.99], [0.06, 0.61, 44.36], [0.07, 7.03, 43.98], [2.07, 1.9, 43.36], [2.06, 8.75, 42.97], [0.06, 10.49, 42.34], [2.07, 4.76, 41.31], [0.06, 3.04, 40.69], [0.06, 7.52, 40.38], [2.07, 1.28, 39.62], [2.07, 6.31, 39.32], [0.07, 10.32, 38.71], [0.07, 3.99, 38.43], [2.07, 9.1, 37.66], [2.06, 2.24, 37.36], [0.07, 0.53, 36.72], [2.07, 6.19, 35.68], [0.07, 7.9, 35.08], [0.07, 3.42, 34.77], [2.07, 9.67, 34.01], [2.08, 4.62, 33.71], [0.07, 0.62, 33.12], [0.07, 6.93, 32.82], [2.07, 1.84, 32.06], [2.08, 8.7, 31.76], [0.07, 10.4, 31.13], [1.97, 4.64, 30.04], [3.78, 2.83, 29.33], [3.99, 7.37, 29.13], [1.98, 1.25, 28.23], [1.98, 5.99, 27.99], [4.0, 9.57, 27.83], [3.97, 4.06, 27.16], [1.99, 8.9, 26.44], [1.99, 2.2, 25.92], [3.99, 0.64, 25.26]], "relaxed_positions_A": [[4.0, 10.91, 7.55], [2.0, 4.08, 6.87], [2.0, 2.85, 8.99], [4.01, 1.43, 9.11], [0.0, 11.32, 11.11], [2.0, 4.22, 11.07], [2.0, 2.83, 13.09], [0.0, 1.42, 13.09], [0.0, 0.0, 15.1], [2.0, 4.25, 15.1], [2.0, 2.83, 17.1], [0.0, 1.42, 17.1], [4.01, 0.02, 19.13], [2.0, 4.21, 19.13], [2.0, 2.8, 21.18], [4.01, 1.39, 21.19], [4.01, 11.04, 23.03], [2.01, 4.17, 23.29], [4.0, 5.24, 7.55], [2.0, 9.75, 6.87], [2.0, 8.52, 8.99], [4.01, 7.09, 9.11], [0.0, 5.65, 11.11], [2.0, 9.89, 11.07], [2.0, 8.5, 13.09], [0.0, 7.08, 13.09], [0.0, 5.67, 15.1], [2.0, 9.92, 15.1], [2.0, 8.5, 17.1], [0.0, 7.08, 17.1], [4.01, 5.63, 19.07], [2.0, 9.93, 19.09], [2.0, 8.56, 21.13], [4.01, 7.12, 21.03], [4.01, 5.35, 22.63], [2.0, 9.7, 23.23], [2.09, 6.22, 46.87], [0.09, 7.84, 46.24], [0.09, 3.39, 46.11], [2.09, 9.73, 45.18], [2.09, 4.46, 44.97], [0.09, 0.6, 44.34], [0.09, 7.01, 43.96], [2.09, 1.89, 43.33], [2.09, 8.74, 42.94], [0.09, 10.47, 42.31], [2.09, 4.74, 41.29], [0.09, 3.03, 40.66], [0.08, 7.5, 40.36], [2.09, 1.27, 39.6], [2.09, 6.3, 39.3], [0.09, 10.3, 38.69], [0.09, 3.98, 38.41], [2.1, 9.08, 37.64], [2.09, 2.22, 37.34], [0.09, 0.52, 36.7], [2.1, 6.17, 35.66], [0.1, 7.89, 35.05], [0.1, 3.41, 34.75], [2.1, 9.65, 33.99], [2.1, 4.6, 33.68], [0.09, 0.61, 33.09], [0.1, 6.92, 32.8], [2.1, 1.83, 32.04], [2.1, 8.68, 31.74], [0.09, 10.39, 31.1], [1.98, 4.67, 30.06], [3.71, 2.83, 29.31], [4.0, 7.44, 29.14], [1.97, 1.28, 28.22], [1.99, 6.0, 28.02], [4.0, 9.63, 27.8], [3.96, 4.11, 27.16], [2.0, 8.93, 26.41], [1.99, 2.25, 25.86], [3.99, 0.67, 25.23]], "largest_force_eV_per_A": 0.018}, "run_times": ["structure search with the learned potential PET-MAD and D3 (76 atoms): 293 s on 16 vCPUs (Intel Xeon).", "r²SCAN+rVV10 potentials and edges of a bulk crystal in our DFT code, 2 runs (2 to 20 atoms): 4 to 6 s each on 16 vCPUs (AMD EPYC).", "HSE06 band edges of a bulk crystal in our DFT code, 2 runs (2 to 20 atoms): 6 to 18 s each on 16 vCPUs (AMD EPYC).", "r²SCAN+rVV10 relaxation of a slab in our DFT code, 3 runs (36 to 76 atoms): 42 to 126 s each on 16 vCPUs (AMD EPYC, Intel Xeon).", "r²SCAN+rVV10 single point of a slab in our DFT code, 3 runs (36 to 76 atoms): 19 to 60 s each on 16 vCPUs (AMD EPYC, Intel Xeon)."]}